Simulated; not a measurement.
{"formula": "Rh4Si3P", "space_group": "Pm", "property": "orbital make-up of the electronic states", "method": {"name": "r²SCAN, with Löwdin's projections of the states", "program": "our DFT code", "known_error": "In our tests on 61 crystals, our DFT code and VASP agreed within 0.05 eV on a centre and 1 point on a share nine times in ten, but another choice of orbitals often changes a share by 10 to 60% of itself, and typically moves a centre by 0.1 eV, or by 0.3 for an early metal's d and 0.7 for a metal's p."}, "notes": ["Our DFT code projects the states on free atoms' orbitals, made orthogonal by Löwdin's method, and our own script averages over energy, so counts and shares are approximate.", "A shell's centre is the mean energy of the middle 80% of its filled states, over all its element's atoms, and its marks are the means around their 10% and 90% points. Its count includes its share of the bonds, so a formally empty shell has one too.", "Energies are from the Fermi level, and states are counted down to −12 eV, or −17 for Si 3p and P 3p. A shell may have gaps between its marks, so its centre is a mean and needn't be a level. Weight in a distant band can pull a mark far out, and the centre too.", "Densities of states are of both spins, and are converged to about 5%, except beside narrow peaks and in dips. Those at the Fermi level are averaged over about 0.1 eV, so beside a steep edge they take in its tail.", "The rest of the states lies in shells that aren't named, such as most elements' outer s, or in no orbital, as between the atoms. Most metals' empty p shells aren't projected on, so their neighbours' counts and shares take in part of that weight."], "structure": {"cell": {"a": 5.459, "b": 3.292, "c": 6.153, "beta": 90.25}, "sites": [["Rh", "1a", 0, 0, 0], ["Rh", "1a", 0.5056, 0, 0.9137], ["Rh", "1b", 0.5114, 0.5, 0.5137], ["Rh", "1b", 1.0071, 0.5, 0.4117], ["Si", "1a", 0.1965, 0, 0.6372], ["Si", "1a", 0.6853, 0, 0.277], ["Si", "1b", 0.3271, 0.5, 0.1437], ["P", "1b", 0.8289, 0.5, 0.7765]], "relaxed_in": "r²SCAN", "starting_structure": "a guess, made by putting other elements into a known structure and scaling its cell"}, "values": {"filled_shells": {"Rh 4d": {"electrons_per_atom": 8.3, "centre_eV": -3.32, "lower_mark_eV": -6.0, "upper_mark_eV": -1.2}, "Si 3p": {"electrons_per_atom": 2.6, "centre_eV": -4.21, "lower_mark_eV": -8.0, "upper_mark_eV": -1.1}, "P 3p": {"electrons_per_atom": 3.3, "centre_eV": -5.02, "lower_mark_eV": -7.7, "upper_mark_eV": -1.5}}, "states_at_the_fermi_level_per_eV_per_atom": 0.17, "mean_states_per_eV_per_atom_in_ranges_from_the_fermi_level": {"−1.5 to 0 eV": 0.55, "−0.3 to 0 eV": 0.2, "0 to 0.3 eV": 0.16, "0 to 1.5 eV": 0.25}, "shares_at_the_fermi_level_percent": {"Rh 4d": 57, "Si 3p": 24, "P 3p": 8, "the rest": 12}, "states_at_the_fermi_level_per_eV_per_atom_of_its_element": {"Rh 4d": 0.19, "Si 3p": 0.1, "P 3p": 0.1}}, "ground_state": {"method": "r²SCAN", "program": "our DFT code", "energy_above_hull_meV_per_atom": 0, "magnetic_order": "none"}, "notes_on_the_results": {"notes": ["Within 1.5 eV of the Fermi level the density of states, per eV and atom and averaged over about 0.1 eV, is highest (1.02) at the lower end of that range. Within 1.5 eV of the Fermi level it is lowest (0.16) at +0.30 eV."]}, "run_times": {"this_property": ["Our DFT code, r²SCAN single point with density of states (8 atoms, 462 k-points, 2,640-point k-mesh for the density of states): 44 s on 16 vCPUs (AMD EPYC)."]}}